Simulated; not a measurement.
{"formula": "La2AgS4", "space_group": "P2_1/c", "property": "phonon spectrum", "method": {"name": "harmonic phonons by finite displacements in r²SCAN", "program": "The DFT code for the forces and phonopy 4.13 for the interpolation, with our own scripts for the force constants and sums", "known_error": "In our tests of r²SCAN on insulators without moments, the highest optical frequency at Γ, without any longitudinal shift, was typically 1.3% from the measured one (91 crystals) and the entropy at 298 K 1.2% (62), with nine in ten within about 6 and 4%, but one soft polar mode was 30% too low."}, "notes": ["The force constants are from frozen waves at 8 distinct wavevectors, on a superlattice that is at least 15 Å across.", "The LO–TO splitting is from Born charges and ε∞ found by perturbation theory with r²SCAN.", "The sums over the modes are given whether or not the crystal survives to each temperature, and leave out anharmonicity and thermal expansion.", "An instability between the calculated wavevectors could be missed, as could a weak one to a uniform strain.", "The Debye temperature is that of a Debye spectrum with the same mean frequency, and can lie far from the usual one, which rests on the sound waves.", "The dispersion's lines are in the reciprocal axes of the conventional cell, and run from Γ up to the wave that doubles the primitive cell. A point with * is interpolated, which is least sure for the lowest branches, and can make a real mode imaginary. At ζ = 0 the longitudinal modes have their shift for that direction.", "Wavevectors q are in the reciprocal axes of the conventional cell.", "The remaining notes are on the crystal's structure and ground state.", "r²SCAN puts Cu's and Ag's filled d levels too high, so such a compound's gap is typically 0.6 to 1.1 eV too narrow, and can close."], "values": {"has_imaginary_modes": false, "highest_frequency_cm-1": 485, "optical_frequencies_at_gamma_cm-1": [32, 37, 38, 40, 45, 53, 55, 56, 66, 68, 68, 72, 73, 74, 75, 80, 82, 85, 86, 88, 91, 96, 100, 101, 102, 102, 103, 112, 118, 121, 127, 133, 134, 139, 140, 142, 153, 160, 165, 167, 174, 174, 175, 177, 178, 186, 186, 194, 195, 202, 203, 206, 211, 213, 221, 221, 226, 228, 233, 233, 241, 242, 244, 253, 256, 259, 263, 264, 270, 272, 272, 272, 283, 284, 286, 287, 294, 294, 297, 485, 485], "frequencies_at_zone_boundary_cm-1": {"q = (0, 0, 1/2)": [26, 26, 33, 33, 40, 40, 45, 45, 51, 51, 59, 59, 65, 65, 75, 75, 77, 77, 81, 81, 87, 87, 91, 91, 98, 98, 102, 102, 106, 106, 114, 114, 120, 120, 134, 134, 141, 141, 146, 146, 164, 164, 168, 168, 177, 177, 181, 181, 184, 184, 203, 203, 204, 204, 208, 208, 217, 217, 221, 221, 237, 237, 244, 244, 249, 249, 250, 250, 265, 265, 270, 270, 277, 277, 281, 281, 287, 287, 289, 289, 297, 297, 485, 485], "q = (1/2, 0, 0)": [31, 34, 35, 41, 42, 46, 48, 50, 54, 57, 59, 60, 66, 66, 68, 75, 75, 79, 86, 86, 87, 87, 91, 96, 96, 97, 98, 100, 104, 109, 111, 119, 120, 121, 128, 133, 135, 136, 143, 150, 162, 163, 165, 167, 173, 175, 177, 180, 184, 188, 190, 198, 207, 208, 209, 212, 216, 226, 228, 231, 232, 234, 237, 244, 245, 248, 255, 257, 261, 264, 268, 270, 272, 277, 278, 278, 284, 286, 288, 296, 297, 298, 485, 485], "q = (0, 1/2, 0)": [32, 32, 36, 36, 41, 41, 49, 49, 58, 58, 62, 62, 71, 71, 74, 74, 78, 78, 80, 80, 86, 86, 91, 91, 97, 97, 100, 100, 105, 105, 115, 115, 120, 120, 124, 124, 131, 131, 146, 146, 168, 168, 170, 170, 178, 178, 179, 179, 189, 189, 194, 194, 204, 204, 213, 213, 213, 213, 225, 225, 235, 235, 240, 240, 245, 245, 258, 258, 260, 260, 268, 268, 274, 274, 282, 282, 288, 288, 293, 293, 300, 300, 485, 485], "q = (1/2, 0, 1/2)": [33, 33, 37, 37, 41, 41, 48, 48, 51, 51, 64, 64, 68, 68, 74, 74, 80, 80, 82, 82, 88, 88, 96, 96, 96, 96, 102, 102, 112, 112, 118, 118, 120, 120, 122, 122, 138, 138, 140, 140, 166, 166, 168, 168, 171, 171, 178, 178, 186, 186, 193, 193, 207, 207, 213, 213, 216, 216, 229, 229, 232, 232, 237, 237, 248, 248, 255, 255, 263, 263, 273, 273, 275, 275, 278, 278, 289, 289, 291, 291, 297, 297, 485, 485], "q = (1/2, 1/2, 1/2)": [34, 34, 40, 40, 41, 41, 45, 45, 63, 63, 65, 65, 69, 69, 71, 71, 75, 75, 77, 77, 89, 89, 89, 89, 97, 97, 99, 99, 108, 108, 115, 115, 121, 121, 131, 131, 139, 139, 139, 139, 164, 164, 171, 171, 174, 174, 180, 180, 185, 185, 197, 197, 202, 202, 212, 212, 223, 223, 228, 228, 231, 231, 243, 243, 248, 248, 254, 254, 255, 255, 271, 271, 273, 273, 282, 282, 283, 283, 293, 293, 298, 298, 485, 485], "q = (0, 1/2, 1/2)": [35, 35, 38, 38, 46, 46, 47, 47, 58, 58, 60, 60, 69, 69, 72, 72, 79, 79, 82, 82, 82, 82, 95, 95, 100, 100, 104, 104, 109, 109, 114, 114, 121, 121, 125, 125, 132, 132, 137, 137, 165, 165, 169, 169, 174, 174, 178, 178, 192, 192, 195, 195, 206, 206, 211, 211, 216, 216, 224, 224, 235, 235, 241, 241, 245, 245, 253, 253, 267, 267, 269, 269, 272, 272, 282, 282, 286, 286, 293, 293, 300, 300, 485, 485], "q = (1/2, 1/2, 0)": [36, 36, 40, 40, 42, 42, 50, 50, 55, 55, 60, 60, 67, 67, 71, 71, 77, 77, 81, 81, 88, 88, 92, 92, 93, 93, 99, 99, 105, 105, 112, 112, 120, 120, 128, 128, 135, 135, 151, 151, 166, 166, 172, 172, 173, 173, 180, 180, 188, 188, 193, 193, 207, 207, 212, 212, 216, 216, 230, 230, 232, 232, 240, 240, 250, 250, 252, 252, 256, 256, 268, 268, 274, 274, 281, 281, 286, 286, 289, 289, 299, 299, 485, 485]}, "dispersion_cm-1": {"(ζ, 0, 0)": {"ζ = 0": [0, 0, 0, 32, 37, 39, 40, 45, 53, 55, 61, 66, 68, 68, 72, 74, 74, 75, 80, 82, 85, 86, 88, 91, 98, 100, 102, 102, 103, 106, 112, 118, 121, 127, 133, 136, 139, 142, 147, 153, 160, 165, 167, 174, 174, 175, 178, 178, 186, 186, 195, 198, 202, 206, 211, 213, 221, 221, 225, 228, 232, 233, 241, 242, 244, 253, 255, 256, 259, 263, 265, 270, 272, 272, 281, 283, 284, 286, 287, 294, 297, 299, 485, 485], "ζ = 1/4*": [22, 25, 36, 36, 37, 41, 44, 47, 54, 57, 62, 63, 66, 67, 70, 71, 72, 79, 82, 84, 85, 86, 89, 95, 95, 96, 100, 103, 109, 109, 112, 115, 120, 129, 130, 134, 136, 138, 145, 152, 161, 163, 167, 170, 173, 176, 177, 179, 185, 187, 193, 198, 203, 207, 211, 215, 218, 224, 226, 230, 232, 232, 240, 243, 244, 251, 253, 256, 262, 263, 265, 270, 272, 275, 279, 281, 283, 287, 287, 293, 298, 298, 485, 485], "ζ = 1/2": [31, 34, 35, 41, 42, 46, 48, 50, 54, 57, 59, 60, 66, 66, 68, 75, 75, 79, 86, 86, 87, 87, 91, 96, 96, 97, 98, 100, 104, 109, 111, 119, 120, 121, 128, 133, 135, 136, 143, 150, 162, 163, 165, 167, 173, 175, 177, 180, 184, 188, 190, 198, 207, 208, 209, 212, 216, 226, 228, 231, 232, 234, 237, 244, 245, 248, 255, 257, 261, 264, 268, 270, 272, 277, 278, 278, 284, 286, 288, 296, 297, 298, 485, 485]}, "(0, ζ, 0)": {"ζ = 0": [0, 0, 0, 32, 37, 38, 40, 47, 53, 55, 55, 66, 68, 68, 72, 73, 74, 75, 80, 82, 85, 86, 88, 91, 96, 100, 101, 102, 102, 103, 112, 118, 121, 127, 133, 134, 139, 140, 142, 153, 160, 167, 171, 174, 174, 177, 178, 186, 186, 189, 194, 195, 202, 203, 206, 211, 221, 221, 226, 228, 233, 233, 241, 242, 244, 253, 256, 259, 259, 263, 265, 270, 272, 272, 283, 283, 286, 287, 294, 294, 297, 299, 485, 485], "ζ = 1/4*": [19, 26, 31, 35, 39, 41, 43, 51, 53, 55, 62, 63, 68, 70, 72, 73, 74, 75, 79, 80, 85, 87, 89, 94, 95, 98, 100, 103, 104, 105, 108, 118, 119, 129, 132, 132, 133, 136, 138, 152, 163, 170, 171, 171, 175, 176, 180, 183, 187, 190, 194, 196, 201, 205, 207, 210, 218, 219, 225, 226, 234, 236, 239, 242, 242, 252, 254, 258, 261, 261, 265, 271, 272, 274, 282, 284, 286, 288, 291, 296, 298, 299, 485, 485], "ζ = 1/2": [32, 32, 36, 36, 41, 41, 49, 49, 58, 58, 62, 62, 71, 71, 74, 74, 78, 78, 80, 80, 86, 86, 91, 91, 97, 97, 100, 100, 105, 105, 115, 115, 120, 120, 124, 124, 131, 131, 146, 146, 168, 168, 170, 170, 178, 178, 179, 179, 189, 189, 194, 194, 204, 204, 213, 213, 213, 213, 225, 225, 235, 235, 240, 240, 245, 245, 258, 258, 260, 260, 268, 268, 274, 274, 282, 282, 288, 288, 293, 293, 300, 300, 485, 485]}, "(0, 0, ζ)": {"ζ = 0": [0, 0, 0, 32, 37, 38, 40, 45, 53, 55, 56, 66, 68, 68, 72, 74, 75, 79, 80, 82, 85, 86, 88, 91, 100, 101, 102, 102, 103, 105, 112, 118, 121, 127, 133, 134, 139, 141, 142, 153, 160, 165, 173, 174, 174, 175, 178, 178, 186, 186, 195, 202, 202, 206, 211, 213, 215, 221, 221, 226, 228, 233, 241, 242, 244, 253, 256, 259, 263, 265, 267, 271, 272, 272, 283, 284, 286, 287, 290, 294, 294, 297, 485, 485], "ζ = 1/4*": [15, 18, 32, 36, 36, 37, 40, 45, 49, 53, 56, 66, 69, 69, 72, 73, 74, 77, 82, 83, 84, 84, 90, 94, 98, 100, 100, 102, 104, 108, 112, 114, 121, 124, 133, 135, 140, 142, 142, 151, 162, 164, 169, 172, 176, 177, 178, 180, 184, 185, 198, 202, 203, 206, 209, 211, 215, 220, 220, 222, 233, 235, 241, 245, 245, 251, 252, 256, 264, 265, 268, 271, 272, 275, 281, 283, 286, 288, 290, 291, 295, 298, 485, 485], "ζ = 1/2": [26, 26, 33, 33, 40, 40, 45, 45, 51, 51, 59, 59, 65, 65, 75, 75, 77, 77, 81, 81, 87, 87, 91, 91, 98, 98, 102, 102, 106, 106, 114, 114, 120, 120, 134, 134, 141, 141, 146, 146, 164, 164, 168, 168, 177, 177, 181, 181, 184, 184, 203, 203, 204, 204, 208, 208, 217, 217, 221, 221, 237, 237, 244, 244, 249, 249, 250, 250, 265, 265, 270, 270, 277, 277, 281, 281, 287, 287, 289, 289, 297, 297, 485, 485]}}, "density_of_states": {"bin_width_cm-1": 25, "percent_of_modes": [0, 9, 10, 12, 9, 7, 7, 8, 8, 8, 9, 10, 0, 0, 0, 0, 0, 0, 0, 2]}, "mean_frequency_cm-1": 168, "mean_frequency_by_element_cm-1": {"Ag": 83, "La": 105, "S": 221}, "debye_temperature_of_the_mean_frequency_K": 322, "widest_gap_cm-1": 185, "branch_groups": [{"branches": 40, "range_cm-1": [0, 153], "kinetic_energy_percent": {"La": 54, "Ag": 27, "S": 19}}, {"branches": 42, "range_cm-1": [160, 300], "kinetic_energy_percent": {"S": 91}}, {"branches": 2, "range_cm-1": [485, 485], "kinetic_energy_percent": {"S": 100}}], "zero_point_energy_meV_per_atom": 31.2, "vibrational_free_energy_meV_per_atom": {"50 K": 30, "100 K": 25, "200 K": 4, "298 K": -28, "600 K": -169, "1000 K": -415}, "vibrational_entropy_J_per_K_mol_atoms": {"50 K": 5.3, "100 K": 13.6, "200 K": 26.8, "298 K": 35.8, "600 K": 52.6, "1000 K": 65.2}, "isochoric_heat_capacity_J_per_K_mol_atoms": {"50 K": 8.4, "100 K": 15.8, "200 K": 21.6, "298 K": 23.3, "600 K": 24.5, "1000 K": 24.8}, "isochoric_specific_heat_at_298_K_J_per_g_K": 0.317, "mean_on_site_force_constant_N_per_m": {"Ag": 72, "La": 108, "S": 106}, "rms_displacement_along_one_axis_at_298_K_Å": {"Ag": 0.158, "La": 0.098, "S": 0.109}, "rms_displacement_along_one_axis_at_0_K_Å": {"Ag": 0.052, "La": 0.038, "S": 0.055}, "rms_displacement_by_axis_at_298_K_Å": {"Ag": {"a": 0.161, "b": 0.178, "c": 0.132}, "La": {"a": 0.101, "b": 0.09, "c": 0.1}, "S": {"a": 0.103, "b": 0.107, "c": 0.111}}}, "structure": {"cell": {"a": 8.05, "b": 7.553, "c": 10.99, "beta": 103.01}, "sites": [["Ag", "4e", 0.168, 0.1073, 0.4775], ["La", "4e", 0.0597, 0.637, 0.3394], ["La", "4e", 0.4483, 0.6976, 0.1506], ["S", "4e", 0.075, 0.6988, 0.6001], ["S", "4e", 0.2438, 0.1131, 0.7128], ["S", "4e", 0.3332, 0.6021, 0.8823], ["S", "4e", 0.3935, 0.0427, 0.0314]], "relaxed_in": "r²SCAN", "starting_structure": "a guess, made by putting other elements into another crystal's structure, and relaxing or resizing it with learned potentials"}, "ground_state": {"method": "r²SCAN", "program": "dft", "energy_above_hull_meV_per_atom": 28, "magnetic_order": "none"}, "notes_on_the_results": {"notes": ["The optical frequencies at Γ are without the shift of the longitudinal modes, which takes none above the highest.", "The zone's boundary is listed only where a wave doubles the cell. The softest mode there has 47% of its kinetic energy on Ag, 37% on La and 16% on S. Ag moves furthest."]}, "run_times": {"this_property": ["r²SCAN single point, 192 runs: from 19 s (28 atoms, 48 k-points) to 4.4 min (56 atoms, 24 k-points) on 16 vCPUs, summing to 4.7 h.", "r²SCAN DFPT permittivity and Born charges with their ground state (28 atoms, 24 k-points, further k-points of its own for the field's response): 34 s on 16 vCPUs (AMD EPYC).", "phonopy, phonon spectrum and thermal properties from given force constants (28 atoms): 15 s on 4 vCPUs (Intel Xeon).", "phonopy, phonon density of states from given force constants (28 atoms): 3 s on 4 vCPUs (Intel Xeon).", "phonopy, phonon dispersion from given force constants (28 atoms): 2 s on 4 vCPUs (Intel Xeon).", "Together these used 76 vCPU-hours."]}}